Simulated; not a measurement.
{"property": "local vibrational modes of a defect", "host": "zinc-blende GaAs", "formula": "GaAs", "defect": "As on a site of Ga paired with an interstitial H", "symbol": "As_Ga–H_i", "charge": "-1", "space_group_of_the_host": "F-43m", "series": ["Local modes of an interstitial H paired with another defect, in zinc-blende GaAs", "Local modes of As_Ga–H_i in zinc-blende GaAs, by charge", "Local modes of As_Ga–H_i(-1) across hosts"], "method": "Every value is calculated by DFT, and not measured, in the plane-wave PAW program VASP 6.6.1, and is in the meta-GGA r²SCAN unless it's under another method's name. The cell has 64 sites, on the lattice of r²SCAN in our DFT code, with a shifted 2×2×2 k-mesh, a cutoff of 500 eV and the PAW files As_GW, Ga_d_GW and H_GW. Its charge has a uniform background, and its forces no correction for that. Each run began with a rough one in PBEsol, from neutral atoms, whose mismatch in charge can set off a BRMIX warning there. The form and spin that it starts from were the lowest at this charge in HSE06, in a search of many sites, shapes and spins in our DFT code, on an earlier build, in which this charge is stable for some Fermi levels. That leaves out states whose carrier spreads into the host's bands. Such a search misses a lower form in about 4% of cases. r²SCAN relaxed that start, and moved the light atom (H#1) by ±0.02 Å along three axes. The other force constants began as the perfect supercell's in r²SCAN, with guessed springs for new bonds. Those that a local mode needs were then calculated, by further moves along it, until at least 95% of it lay along calculated moves. That analysis is by our own code. To compare methods, r²SCAN, the screened hybrid HSE06 and the GGAs PBEsol and RPBE were each set to relax the defect in a cell of 64 sites with one k-point, and to move it there along the highest of those modes, up to three (only the highest of a degenerate set), allowing for a small change in their shape. All keep that one lattice. Each method's own would change its values. A stretch's anharmonic levels solve Schrödinger's equation on r²SCAN's curve along that mode alone. That leaves out its coupling to bends, rotation and the neighbours' own motion, which matters most for H between two atoms or in a strong hydrogen bond. There is no dispersion term, spin–orbit coupling, temperature or zero-point expansion of the lattice.", "lab_check": "For modes of H, r²SCAN passed a check against 43 measured lines, mostly stretches, in Si, Ge, III–V and II–VI compounds and oxides. Taking the anharmonic fundamental where one is given, it was 3.3% off on average and 12% at worst, and its changes between defects in one host were 15% off, with the right sign in all 61 that were over 3%. Ten of those stretches have only a harmonic value, which was 5% too high on average. With the same anharmonic shifts, HSE06 was about 4% off (mostly too high), PBEsol 6% (mostly too low) and RPBE 3%. Over both H and heavier atoms, 45 isotope shifts were 4.6% off. Most of the measured lines were read in abstracts, reviews and tables, and no mode in a gap of the host's bands was among them.", "known_error": "No larger cell was tried in this host. In silicon, a cell of this size with this k-mesh mostly gave wavenumbers up to 3% lower than one of 216 sites, and another structure for H beside Pt or Ag. Harder PAW files at 950 eV changed 115 defects' modes by 0.5% on average and 7% at most. Moving every atom changed three defects' by at most 0.2%. A mode near a band's edge can count as local in one cell and not in another, and one can be missed if it's weakly localised, above all in a gap, or if it lies mostly on a displaced neighbour. Under 1,000 cm⁻¹ HSE06's values, which come from its forces, are now and then rough. ", "definitions": "A local mode here lies outside the perfect crystal's phonon bands (over 1% above their top, or in a gap and 2.5% clear of them), and has at least 30% of its kinetic energy on the light atoms and their neighbours. The defect's other atoms may have modes of their own, which are given apart, and only where they were calculated and lie over 2% above the bands. The point group is that of the atoms within about 3 Å of the defect, to 0.05 Å. Modes that it makes degenerate are given as one, at their mean, since the cell's shape and its k-points can split them, and can lower the point group too. Wavenumbers are harmonic unless they're called anharmonic, and are for each element's commonest isotope. Whether a mode shows in infrared absorption or Raman scattering isn't calculated. A light atom's force constants and own wavenumbers are with every other atom held, along its three principal axes, and aren't lines of a spectrum. Its quartiles are those of the wavenumbers among which its kinetic energy along that axis is shared once all atoms move. Inside the host's bands these are rough, since they rest mostly on the perfect crystal's force constants, and are no sharp lines. A small v is a vacancy.", "structure_in_r²SCAN": {"shape": "One As lies 0.58 Å from a 4-fold site of Ga, with 1 H at 1.57 Å and 4 As at 2.57 to 2.93 Å. One H lies between the sites, with 1 As at 1.57 Å. Those two atoms are 1.57 Å apart.", "point_group": "C3v", "atoms_Å": {"H#1": "0.000 0.000 0.000", "As#2": "-0.906 0.905 -0.906"}, "largest_force_left_eV/Å": 0.008}, "electrons_in_r²SCAN": {"net_spin_μB": 0, "least_gap_within_one_spin_at_the_k_point_eV": 0.81, "energies_of_other_net_spins_above_it_unrelaxed_with_64_sites_and_one_k_point_eV": {"2 μB": 0.84}}, "top_of_the_host's_phonon_bands_in_r²SCAN": "285 cm⁻¹, from the force constants of a perfect cell of 216 sites. Those lack the long-range field of the longest longitudinal optical waves, which may lie higher, or in a gap. Without that field a gap among the optical bands can also close, and a mode in it then isn't listed.", "local_modes": [{"r²SCAN_wavenumber_cm⁻¹": 1870, "degeneracy": 1, "lies": "556% above the host's phonon bands", "motion": "It mainly stretches As#2–H#1.", "shares_of_its_kinetic_energy": {"H#1": 0.99}, "moves_for_a_longest_of_1": {"H#1": "0.58 -0.58 0.58"}, "changes_of_bonds_with_those_moves": {"H#1–As#2": 1.01}, "direction_of_H#1's_move": "0° from a ⟨111⟩ direction", "isotopes_in_r²SCAN": [{"change": "D in place of H at H#1", "wavenumber_cm⁻¹": 1330, "shift_cm⁻¹": -540.2, "ratio_of_H's_to_D's": 1.406}], "anharmonic_in_r²SCAN": {"fundamental_cm⁻¹": 1773, "change_from_the_harmonic_%": -5.2, "first_overtone_cm⁻¹": 3455, "fundamental_with_D_cm⁻¹": 1280, "ratio_of_H's_to_D's": 1.385, "change_in_As#2–H#1_in_Å_and_energy_in_eV": ["-0.343 1.432", "-0.171 0.257", "0.000 0.000", "0.171 0.140", "0.343 0.430", "0.514 0.762", "0.685 1.091"]}, "by_method_with_64_sites_and_one_k_point_cm⁻¹": {"r²SCAN": 1878, "HSE06": 1872, "PBEsol": 1699, "RPBE": 1741}, "methods'_range_as_%_of_their_mean": 9.9}, {"r²SCAN_wavenumber_cm⁻¹": 786, "degeneracy": 2, "split_in_this_cell_into_cm⁻¹": [787, 786], "lies": "176% above the host's phonon bands", "motion": "H#1 moves across its bond to As#2: a bend, or wag.", "shares_of_its_kinetic_energy": {"H#1": 0.99}, "isotopes_in_r²SCAN": [{"change": "D in place of H at H#1", "wavenumber_cm⁻¹": 559, "shift_cm⁻¹": -227.9, "ratio_of_H's_to_D's": 1.408}], "by_method_with_64_sites_and_one_k_point_cm⁻¹": {"r²SCAN": 756, "HSE06": 772, "PBEsol": 698, "RPBE": 719}, "methods'_range_as_%_of_their_mean": 10.0}], "light_atoms_in_r²SCAN": [{"atom": "H#1", "neighbours_Å": {"As#2": 1.569}, "principal_axes": [{"axis": "-0.58 0.58 -0.58", "force_constant_eV/Å²": 12.8, "own_wavenumber_cm⁻¹": 1860, "quartiles_cm⁻¹": [1870, 1870, 1870]}, {"axis": "0.74 0.07 -0.67", "force_constant_eV/Å²": 2.28, "own_wavenumber_cm⁻¹": 784, "quartiles_cm⁻¹": [790, 790, 790]}, {"axis": "0.35 0.81 0.47", "force_constant_eV/Å²": 2.27, "own_wavenumber_cm⁻¹": 783, "quartiles_cm⁻¹": [790, 790, 790]}], "harmonic_zero_point_energy_saved_by_D_meV": 62}], "bonds_by_method_with_64_sites_and_one_k_point_Å": {"H#1–As#2": {"r²SCAN": 1.57, "HSE06": 1.576, "PBEsol": 1.612, "RPBE": 1.603}}, "host_crystal": {"primitive_cell_Å": ["2.8340 -2.8341 0.0000", "-2.8340 0.0000 -2.8340", "2.8340 2.8341 0.0000"], "supercell_matrices": {"64 sites": [[2, 4, 2], [2, 0, 2], [2, 0, -2]]}}, "run_times": ["r²SCAN relaxation, force constants and local modes, in VASP, in the small cell, on a 2×2×2 k-mesh (65 atoms): 3,781 s on 32 vCPUs (AMD EPYC).", "r²SCAN relaxation and displacements, in VASP, in the small cell (65 atoms): 2,323 s on 16 vCPUs (AMD EPYC).", "HSE06 relaxation and displacements, in VASP, in the small cell (65 atoms): 1,701 s on 32 vCPUs (AMD EPYC).", "PBEsol relaxation and displacements, in VASP, in the small cell (65 atoms): 388 s on 16 vCPUs (Intel Xeon).", "RPBE relaxation and displacements, in VASP, in the small cell (65 atoms): 827 s on 16 vCPUs (AMD EPYC).", "r²SCAN single point at another spin, in VASP, in the small cell (65 atoms): 101 s on 32 vCPUs (Intel Xeon)."]}